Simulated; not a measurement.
{"property": "how strain changes a point defect's energies", "host": "α-quartz", "formula": "SiO2", "defect": "Ga on a site of Si paired with Ga on a site of Si", "symbol": "Ga_Si–Ga_Si", "method": "Plane-wave PAW DFT, in a supercell of 144 sites with one k-point away from Γ, Gaussian smearing of 0.01 eV and no symmetry, at 0 K and without vibrations, dispersion or spin–orbit coupling. Each charge starts from its own lowest site, structure and spin, which a search of many sites, rebonded shapes and random moves had found in r²SCAN and HSE06, without strain and with an older build. HSE06 relaxed the atoms to 0.005 eV/Å without strain, and to 0.01 at each strain of the series. DD-r²SCAN and r²SCAN each moved the atoms again, without strain. Each method has its own lattice and elastic constants, and its cutoff's middle is 510 eV in HSE06, 570 eV in DD-r²SCAN and 570 eV in r²SCAN. DD-r²SCAN is a dielectric-dependent global hybrid on r²SCAN, whose 41.7% of exact exchange is the inverse of r²SCAN's optical permittivity. G₀W₀ gives only the slope of the host's gap, on r²SCAN's orbitals and lattice and among 4×4×2 k-points, and warned that its gap or screening isn't converged. Each relaxed cell was searched for lower electronic states, with an open shell's net spin held. A strained one starts from the unstrained structure and magnetic order, so another form may come lower under strain. Dipoles come from the stress less the perfect supercell's, averaged over the defect's own symmetry. Charged formation energies have Kumagai and Oba's correction, with r²SCAN's static permittivity and its slope in the strain. Their dipoles take the band edge's own slope, in place of the program's estimated offset.", "known_error": "Against measurements, and as a share of their mean size, HSE06 missed the volumes of 12 dopants in Si, Ge, GaAs and diamond by 20% on average, the pressure shifts of 16 levels in Si, Ge, GaAs and InP by 19%, and the traceless dipoles of 6 defects in Si and diamond by 26%, with every clear sign right. Most of those levels' shifts are largely the band's own. No other host was checked, and so no oxide or nitride.", "definitions": "Strain and stress are positive in tension. The conventional cell's a lies along x and its b in the plane of x and y, and tensors are listed as xx, yy, zz, yz, xz and xy. The elastic dipole is minus the formation energy's slope in the strain, with the atoms' chemical potentials fixed. The relaxation volume is that energy's slope in the pressure, where 1 Å³ is 6.24 meV/GPa. It's the crystal's change of volume at a fixed number of sites. An atom's listed neighbours are only its nearest, and may leave out bonds that are over about a tenth longer. A charged defect's values depend on where its electrons go, and have the Fermi level tied to the valence band's top unless they name the conduction band. Where a strain splits either edge, dipoles and slopes take its mean, while the series takes the highest valence state and the lowest conduction one. Under biaxial strain the crystal is a film on the named plane with a free face, and under uniaxial stress a bar along the named direction with free sides, both by linear elasticity. Slopes are for the printed orientation under each equivalent plane or direction. The series takes at each sign the one that lowers the energy most, as if the defect could turn. Each charge is oriented and turned by itself, so the difference of two charges' printed slopes needn't be a level's. The values hold only for the printed form and its copies under the host's symmetry. Any form on an unlike site or along an unlike bond wasn't strained, though it can lie close in energy and have slopes of the other sign.", "notes": ["In this host relaxation volumes, and the slopes that follow from them, can depend on the supercell's size. In r²SCAN a larger supercell changed 5 of 14 tested states' relaxation volumes in this host by 12 to 26%.", "A charged state's volume from the pressure series' energies is rough in this host. A level that involves a strongly relaxed state can depend on the cell. ", "At the charge -2: In the search this pair lay above its separated parts at every Fermi level, so it isn't bound, and would last only while they can't move.", "By the search it can also take the charge +1, at which it wasn't strained.", "All the methods share a supercell and k-point that needn't have the host's symmetry. Where an unpaired electron has nearly equal orbitals to choose from, that can pick one or turn the dipole."], "host_crystal": {"space_group": "P3_221", "a_b_c_Å": {"HSE06": [4.982, 4.982, 5.467], "DD-r²SCAN": [4.904, 4.904, 5.392], "r²SCAN": [4.919, 4.919, 5.416]}, "volume_per_atom_Å3": {"HSE06": 13.06, "DD-r²SCAN": 12.48, "r²SCAN": 12.61}, "bulk_modulus_GPa": {"HSE06": 32, "DD-r²SCAN": 36, "r²SCAN": 38}, "elastic_constants_in_HSE06_GPa": {"C11": 87, "C12": -3, "C13": 7, "C14": 20, "C24": -20, "C33": 94, "C44": 55, "C56": 20, "C66": 45}, "band_gap_eV": {"HSE06": 7.7, "DD-r²SCAN": 10.63, "r²SCAN": 6.61}, "gap_under_pressure_meV_per_GPa": {"HSE06": 105.0, "DD-r²SCAN": 129.0, "r²SCAN": 93.1, "G₀W₀": 77.2}, "dipole_to_add_per_unit_charge_for_the_conduction_band_in_HSE06_eV": [3.5, 3.5, 3.0, 0.0, 0.0, 0.0]}, "states": [{"charge": 0, "net_spin_μB": 0, "structure_in_HSE06": {"point_group_within_0.1_Å": "1", "in_words": "One Ga has 4 O at 1.72 to 2.01 Å, and lies 0.48 Å from a site of Si, which in the perfect crystal has 4 neighbours at a mean 1.61 Å. One Ga has 3 O at 1.75 to 1.80 Å and 1 O at 2.11 Å, and lies 0.35 Å from a site of Si, which in the perfect crystal has 4 neighbours at a mean 1.61 Å. One O lies between the sites, with 1 O at 1.49 Å, 1 Si at 1.70 Å and 1 Ga at 2.01 Å. A site of O, which in the perfect crystal has 2 neighbours at a mean 1.61 Å, is empty, with 1 Si at 1.76 Å and 1 Ga at 2.06 Å from its middle. A site of O, which in the perfect crystal has 2 neighbours at a mean 1.61 Å, is empty, with 2 Ga at 1.73 to 1.82 Å from its middle. In all, the count of empty sites is 2, and that of guests and atoms off their own sites 4. The host's other largest moves are O by 0.43 Å, O by 0.42 Å, O by 0.40 Å and O by 0.40 Å.", "nearest_atoms_Å": ["Ga -0.09 -1.48 0.07", "O 0.95 0.06 -0.69", "O -0.39 0.36 -0.10", "Ga -0.78 1.46 1.66", "Si 1.46 1.20 -1.84", "O -1.08 -2.38 -1.01", "O 0.96 -1.87 1.39", "O -1.42 2.92 0.92", "O 0.87 1.53 2.27", "O -1.96 0.54 2.65", "O 1.61 2.50 -0.96"]}, "Bader_charges_and_volumes_in_HSE06": "Ga +2.03 e and 10.3 Å³; Ga +2.04 e and 9.1 Å³; O -0.88 e and 14.7 Å³; the perfect host's O -1.68 e and 18.2 Å³; the perfect host's Si +3.35 e and 2.7 Å³", "elastic_dipole_eV": {"HSE06": [2.9, 11.5, 0.2, -0.9, 8.5, 3.4], "DD-r²SCAN": [2.6, 11.7, -0.2, -1.2, 10.4, 3.4], "r²SCAN": [2.5, 10.7, 0.1, -1.2, 10.2, 3.2]}, "relaxation_volume_Å3": {"HSE06": 26.0, "DD-r²SCAN": 22.6, "r²SCAN": 20.2}, "slopes_of_the_formation_energy": {"meV_per_%_of_biaxial_strain": {"(0 0 1)": {"HSE06": -143, "DD-r²SCAN": -143, "r²SCAN": -131}}, "meV_per_%_of_strain_under_uniaxial_stress": {"[1 0 0]": {"HSE06": -27, "DD-r²SCAN": -14, "r²SCAN": -11}, "[1 1 0]": {"HSE06": -93, "DD-r²SCAN": -81, "r²SCAN": -77}, "[0 1 0]": {"HSE06": -86, "DD-r²SCAN": -88, "r²SCAN": -76}}}}, {"charge": -1, "net_spin_μB": 1, "structure_in_HSE06": {"point_group_within_0.04_Å": "1", "in_words": "One Ga has 4 O at 1.77 to 1.92 Å, and lies 0.26 Å from a site of Si, which in the perfect crystal has 4 neighbours at a mean 1.61 Å. One Ga has 4 O at 1.78 to 1.91 Å, and lies on a site of Si, which in the perfect crystal has 4 neighbours at a mean 1.61 Å. The host's other largest moves are O by 0.42 Å, O by 0.39 Å, O by 0.35 Å and O by 0.34 Å. The largest moments, in μB, are 0.89 on O.", "nearest_atoms_Å": ["Ga 1.38 -0.25 0.99", "Ga -1.38 0.18 -0.99", "O 2.97 -0.52 0.24", "O -1.19 -1.07 -2.25", "O 1.29 1.05 2.21", "O -1.86 1.79 -1.59", "O 0.52 -1.73 1.44", "O -2.34 -0.39 0.40", "O 0.41 0.54 -0.46"]}, "Bader_charges_and_volumes_in_HSE06": "Ga +2.05 e and 8.7 Å³; Ga +2.05 e and 8.7 Å³", "elastic_dipole_eV": {"HSE06": [5.8, 2.8, 2.3, 0.1, -2.6, -0.8], "DD-r²SCAN": [6.5, 3.2, 3.0, 0.1, -2.7, -0.6], "r²SCAN": [6.1, 3.2, 2.8, -0.4, -2.9, -0.6]}, "relaxation_volume_Å3": {"HSE06": 18.6, "DD-r²SCAN": 19.4, "r²SCAN": 17.4}, "relaxation_volume_with_the_Fermi_level_at_the_conduction_band_Å3": {"HSE06": 1.7, "DD-r²SCAN": -1.3, "r²SCAN": 2.5}, "slopes_of_the_formation_energy": {"meV_per_%_of_biaxial_strain": {"(0 0 1)": {"HSE06": -82, "DD-r²SCAN": -93, "r²SCAN": -87}}, "meV_per_%_of_strain_under_uniaxial_stress": {"[1 0 0]": {"HSE06": -55, "DD-r²SCAN": -58, "r²SCAN": -55}, "[1 1 0]": {"HSE06": -33, "DD-r²SCAN": -34, "r²SCAN": -30}, "[0 1 0]": {"HSE06": -30, "DD-r²SCAN": -27, "r²SCAN": -25}}}}, {"charge": -2, "net_spin_μB": 0, "structure_in_HSE06": {"point_group_within_0.1_Å": "1", "in_words": "One Ga has 4 O at 1.77 to 1.83 Å, and lies 0.16 Å from a site of Si, which in the perfect crystal has 4 neighbours at a mean 1.61 Å. A second has the same distances. The host's other largest moves are O by 0.52 Å, O by 0.48 Å, O by 0.36 Å and O by 0.32 Å.", "nearest_atoms_Å": ["Ga 0.43 -1.20 -0.91", "Ga -0.49 1.17 0.91", "O -0.67 0.12 -0.51", "O -0.54 -2.63 -1.47", "O 1.19 1.39 1.56", "O -1.13 2.80 0.40", "O 1.52 -1.85 0.41", "O -1.49 0.59 2.33", "O 1.58 -0.67 -2.24", "O -3.00 4.38 -0.36"]}, "Bader_charges_and_volumes_in_HSE06": "Ga +2.04 e and 8.6 Å³; Ga +2.03 e and 8.6 Å³", "elastic_dipole_eV": {"HSE06": [2.8, 5.1, 1.7, -1.0, -0.4, -1.3], "DD-r²SCAN": [3.3, 5.8, 2.3, -1.0, -0.6, -1.3], "r²SCAN": [3.4, 5.5, 2.4, -0.9, -0.5, -1.1]}, "relaxation_volume_Å3": {"HSE06": 16.6, "DD-r²SCAN": 17.3, "r²SCAN": 16.2}, "relaxation_volume_with_the_Fermi_level_at_the_conduction_band_Å3": {"HSE06": -17.1, "DD-r²SCAN": -24.0, "r²SCAN": -13.6}, "slopes_of_the_formation_energy": {"meV_per_%_of_biaxial_strain": {"(0 0 1)": {"HSE06": -77, "DD-r²SCAN": -87, "r²SCAN": -83}}, "meV_per_%_of_strain_under_uniaxial_stress": {"[1 0 0]": {"HSE06": -28, "DD-r²SCAN": -27, "r²SCAN": -26}, "[1 1 0]": {"HSE06": -31, "DD-r²SCAN": -31, "r²SCAN": -29}, "[0 1 0]": {"HSE06": -51, "DD-r²SCAN": -54, "r²SCAN": -49}}}}], "levels": [{"transition": "(0/-1)", "above_the_valence_band_eV": {"HSE06": 1.47, "DD-r²SCAN": 2.63, "r²SCAN": 0.44}, "growth_of_its_distance_from_the_valence_band_meV_per_GPa": {"HSE06": -46, "DD-r²SCAN": -20, "r²SCAN": -17}, "growth_of_its_distance_from_the_conduction_band_meV_per_GPa": {"HSE06": 151, "DD-r²SCAN": 149, "r²SCAN": 111}}, {"transition": "(-1/-2)", "above_the_valence_band_eV": {"HSE06": 3.38, "DD-r²SCAN": 5.32, "r²SCAN": 2.49}, "growth_of_its_distance_from_the_valence_band_meV_per_GPa": {"HSE06": -12, "DD-r²SCAN": -13, "r²SCAN": -8}, "growth_of_its_distance_from_the_conduction_band_meV_per_GPa": {"HSE06": 117, "DD-r²SCAN": 142, "r²SCAN": 101}}], "agreement_of_the_methods": "Each of the defect's volumes and slopes has 3 methods. Of the 21 that aren't close to zero, they differ on the sign of 1 (the volume of the charge -1 at the conduction band), and their range is a median 14% of the largest size. They agree on the order of the charges' volumes.", "series_in_HSE06": {"hydrostatic_pressure": {"volume_change_%": [-1.5, 0.0, 1.5], "pressure_GPa": [0.52, 0.0, -0.45], "band_gap_eV": [7.754, 7.702, 7.649], "charge_0": {"change_in_formation_energy_meV": [78, 0, -76], "mean_distance_from_Ga_to_its_3_nearest_O_Å": [1.772, 1.772, 1.772]}, "charge_-1": {"change_in_formation_energy_meV": [58, 0, -56], "mean_distance_from_Ga_to_its_4_nearest_O_Å": [1.813, 1.814, 1.814]}, "charge_-2": {"change_in_formation_energy_meV": [51, 0, -50], "mean_distance_from_Ga_to_its_4_nearest_O_Å": [1.811, 1.812, 1.812]}, "(0/-1)_above_the_valence_band_eV": [1.449, 1.469, 1.489], "(-1/-2)_above_the_valence_band_eV": [3.373, 3.381, 3.387]}, "biaxial_strain_on_(0 0 1)": {"strain_%": [-2.0, -1.0, 0.0, 1.0, 2.0], "stress_GPa": [-1.82, -0.88, 0.0, 0.78, 1.53], "volume_change_per_unit_strain": 1.85, "band_gap_eV": [7.834, 7.768, 7.702, 7.633, 7.55], "rise_of_the_valence_top_beyond_its_mean_slope_meV": [-1, -1, 0, 4, 21], "charge_0": {"change_in_formation_energy_meV": [275, 141, 0, -143, -280], "mean_distance_from_Ga_to_its_3_nearest_O_Å": [1.772, 1.772, 1.772, 1.773, 1.773]}, "charge_-1": {"change_in_formation_energy_meV": [166, 84, 0, -86, -183], "mean_distance_from_Ga_to_its_4_nearest_O_Å": [1.812, 1.813, 1.814, 1.815, 1.815]}, "charge_-2": {"change_in_formation_energy_meV": [156, 77, 0, -78, -176], "mean_distance_from_Ga_to_its_4_nearest_O_Å": [1.809, 1.81, 1.812, 1.812, 1.813]}, "(0/-1)_above_the_valence_band_eV": [1.36, 1.412, 1.469, 1.526, 1.567], "(-1/-2)_above_the_valence_band_eV": [3.371, 3.374, 3.381, 3.389, 3.387]}, "uniaxial_stress_along_[1 0 0]_unless_another_is_named": {"strain_%": [-1.0, 0.0, 1.0], "stress_GPa": [-0.8, 0.0, 0.8], "volume_change_per_unit_strain": 0.89, "band_gap_eV": [7.733, 7.702, 7.657], "rise_of_the_valence_top_beyond_its_mean_slope_meV": [0, 0, 13], "charge_0": {"direction": ["[1 0 0]", null, "[1 1 0]"], "change_in_formation_energy_meV": [27, 0, -94], "mean_distance_from_Ga_to_its_3_nearest_O_Å": [1.772, 1.772, 1.772]}, "charge_-1": {"direction": ["[0 1 0]", null, "[1 0 0]"], "change_in_formation_energy_meV": [28, 0, -71], "mean_distance_from_Ga_to_its_4_nearest_O_Å": [1.813, 1.814, 1.815]}, "charge_-2": {"direction": ["[1 0 0]", null, "[0 1 0]"], "change_in_formation_energy_meV": [27, 0, -78], "mean_distance_from_Ga_to_its_4_nearest_O_Å": [1.812, 1.812, 1.812]}, "(0/-1)_above_the_valence_band_eV": [1.47, 1.469, 1.493], "(-1/-2)_above_the_valence_band_eV": [3.38, 3.381, 3.374]}}, "run_times": ["HSE06 relaxation and search for lower states of the perfect supercell, in the DFT code (144 atoms): 24 s on one H200.", "HSE06 relaxation and search for lower states, in the DFT code, 3 runs (144 atoms): 26 to 44 s each on one H100.", "HSE06 relaxations and searches for lower states under strain of the perfect supercell, in the DFT code, 2 runs (144 atoms): 36 to 37 s each on one H100.", "HSE06 relaxations and searches for lower states under strain of the perfect supercell, in the DFT code, 3 runs (144 atoms): 38 to 68 s each on one H200.", "HSE06 relaxations and searches for lower states under strain, in the DFT code, 3 runs (144 atoms): 144 to 211 s each on one H100.", "DD-r²SCAN relaxation and search for lower states of the perfect supercell, in the DFT code (144 atoms): 47 s on one H200.", "DD-r²SCAN relaxation and search for lower states, in the DFT code, 3 runs (144 atoms): 37 to 58 s each on one H100.", "r²SCAN relaxation and search for lower states of the perfect supercell, in the DFT code (144 atoms): 97 s on 8 vCPUs (AMD EPYC).", "r²SCAN relaxation and search for lower states, in the DFT code, 3 runs (144 atoms): 138 to 272 s each on 8 vCPUs (AMD EPYC 9755)."]}